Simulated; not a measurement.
{"property": "local vibrational modes of a defect", "host": "crystalline InGaZnO₄, with Ga and Zn ordered in rows", "formula": "InGaZnO4", "defect": "Mg on a site of Zn paired with an interstitial H", "symbol": "Mg_Zn–H_i", "charge": "+1", "space_group_of_the_host": "P2/m", "series": ["Local modes of an interstitial H paired with another defect, in crystalline InGaZnO₄, with Ga and Zn ordered in rows", "Local modes of Mg_Zn–H_i in crystalline InGaZnO₄, with Ga and Zn ordered in rows, by charge", "Local modes of Mg_Zn–H_i(+1) across hosts"], "method": "Every value is calculated by DFT, and not measured, in the plane-wave PAW program VASP 6.6.1, and is in the meta-GGA r²SCAN unless it's under another method's name. The cell has 84 sites, on the lattice of r²SCAN in our DFT code, with one mean-value k-point, a cutoff of 500 eV and the PAW files Ga_d_GW, H_GW, In_d, Mg, O_GW_new and Zn_GW. Its charge has a uniform background, and its forces no correction for that. Each run began with a rough one in PBEsol, from neutral atoms, whose mismatch in charge can set off a BRMIX warning there. The form and spin that it starts from were the lowest at this charge in HSE06, in a search of many sites, shapes and spins in our DFT code, on an earlier build, in which this charge is stable for some Fermi levels. That leaves out states whose carrier spreads into the host's bands. Such a search misses a lower form in about 4% of cases. r²SCAN relaxed that start, and moved the light atom (H#1) by ±0.02 Å along three axes. The other force constants began as the perfect supercell's in r²SCAN, with guessed springs for new bonds. Those that a local mode needs were then calculated, by further moves along it, until at least 95% of it lay along calculated moves. That analysis is by our own code. To compare methods, the screened hybrid HSE06 and the GGAs PBEsol and RPBE were each set to relax the defect in that cell, and to move it there along the highest of those modes, up to three (only the highest of a degenerate set), allowing for a small change in their shape. All keep that one lattice. Each method's own would change its values. A stretch's anharmonic levels solve Schrödinger's equation on r²SCAN's curve along that mode alone. That leaves out its coupling to bends, rotation and the neighbours' own motion, which matters most for H between two atoms or in a strong hydrogen bond. There is no dispersion term, spin–orbit coupling, temperature or zero-point expansion of the lattice.", "lab_check": "For modes of H, r²SCAN passed a check against 43 measured lines, mostly stretches, in Si, Ge, III–V and II–VI compounds and oxides. Taking the anharmonic fundamental where one is given, it was 3.3% off on average and 12% at worst, and its changes between defects in one host were 15% off, with the right sign in all 61 that were over 3%. Ten of those stretches have only a harmonic value, which was 5% too high on average. With the same anharmonic shifts, HSE06 was about 4% off (mostly too high), PBEsol 6% (mostly too low) and RPBE 3%. Over both H and heavier atoms, 45 isotope shifts were 4.6% off. Most of the measured lines were read in abstracts, reviews and tables, and no mode in a gap of the host's bands was among them.", "known_error": "In 95 defects in oxides, nitrides and other crystals with wide gaps, a cell of about twice this size changed local modes by 0.5% on average and 2.6% at most, but for one that relaxed otherwise. A 2×2×2 k-mesh changed those of about 120 defects by 0.2% on average and 3% at most. Harder PAW files at 950 eV changed 115 defects' modes by 0.5% on average and 7% at most. Moving every atom changed three defects' by at most 0.2%. A mode near a band's edge can count as local in one cell and not in another, and one can be missed if it's weakly localised, above all in a gap, or if it lies mostly on a displaced neighbour. Under 1,000 cm⁻¹ HSE06's values, which come from its forces, are now and then rough. ", "definitions": "A local mode here lies outside the perfect crystal's phonon bands (over 1% above their top, or in a gap and 2.5% clear of them), and has at least 30% of its kinetic energy on the light atoms and their neighbours. The defect's other atoms may have modes of their own, which are given apart, and only where they were calculated and lie over 2% above the bands. The point group is that of the atoms within about 3 Å of the defect, to 0.05 Å. Modes that it makes degenerate are given as one, at their mean, since the cell's shape and its k-points can split them, and can lower the point group too. Wavenumbers are harmonic unless they're called anharmonic, and are for each element's commonest isotope. Whether a mode shows in infrared absorption or Raman scattering isn't calculated. A light atom's force constants and own wavenumbers are with every other atom held, along its three principal axes, and aren't lines of a spectrum. Its quartiles are those of the wavenumbers among which its kinetic energy along that axis is shared once all atoms move. Inside the host's bands these are rough, since they rest mostly on the perfect crystal's force constants, and are no sharp lines. A small v is a vacancy.", "structure_in_r²SCAN": {"shape": "One Mg lies on a 5-fold site of Zn, with 5 O at 1.94 to 2.16 Å and 1 H at 2.22 Å. One H lies between the sites, with 1 O at 0.97 Å. Those two atoms are 2.22 Å apart.", "point_group": "C1", "atoms_Å": {"H#1": "0.000 0.000 0.000", "O#2": "0.116 0.012 0.963", "Mg#3": "0.066 -2.005 0.959", "O#4": "-1.547 0.888 -1.083"}, "largest_force_left_eV/Å": 0.009}, "electrons_in_r²SCAN": {"net_spin_μB": 0, "least_gap_within_one_spin_at_the_k_point_eV": 2.88, "energies_of_other_net_spins_above_it_unrelaxed_eV": {"2 μB": 2.88}}, "top_of_the_host's_phonon_bands_in_r²SCAN": "697 cm⁻¹, from the force constants of a perfect cell of 168 sites. Those lack the long-range field of the longest longitudinal optical waves, which may lie higher, or in a gap. Without that field a gap among the optical bands can also close, and a mode in it then isn't listed.", "local_modes": [{"r²SCAN_wavenumber_cm⁻¹": 3644, "degeneracy": 1, "lies": "423% above the host's phonon bands", "motion": "It mainly stretches O#2–H#1.", "shares_of_its_kinetic_energy": {"H#1": 0.95, "O#2": 0.05}, "moves_for_a_longest_of_1": {"H#1": "-0.10 -0.01 -0.99", "O#2": "0.01 0.00 0.06"}, "changes_of_bonds_with_those_moves": {"H#1–O#2": 1.06}, "isotopes_in_r²SCAN": [{"change": "D in place of H at H#1", "wavenumber_cm⁻¹": 2645, "shift_cm⁻¹": -998.6, "ratio_of_H's_to_D's": 1.377}, {"change": "¹⁸O in place of ¹⁶O at O#2", "wavenumber_cm⁻¹": 3633, "shift_cm⁻¹": -10.7}], "anharmonic_in_r²SCAN": {"fundamental_cm⁻¹": 3479, "change_from_the_harmonic_%": -4.5, "first_overtone_cm⁻¹": 6791, "fundamental_with_D_cm⁻¹": 2559, "ratio_of_H's_to_D's": 1.36, "change_in_O#2–H#1_in_Å_and_energy_in_eV": ["-0.251 2.911", "-0.126 0.500", "0.000 0.000", "0.126 0.276", "0.251 0.854", "0.377 1.515"], "notes": ["Of the terms that are left out, the neighbours' giving way to its mean pull would by itself lower it by roughly 1%."]}, "by_method_cm⁻¹": {"r²SCAN": 3644, "HSE06": 3726, "PBEsol": 3382, "RPBE": 3531}, "methods'_range_as_%_of_their_mean": 9.6}, {"r²SCAN_wavenumber_cm⁻¹": 877, "degeneracy": 1, "lies": "26% above the host's phonon bands", "motion": "H#1 moves across its bond to O#2: a bend, or wag.", "shares_of_its_kinetic_energy": {"H#1": 0.89, "O#2": 0.06}, "moves_for_a_longest_of_1": {"H#1": "-0.87 -0.49 0.09", "O#2": "0.05 0.04 -0.02"}, "isotopes_in_r²SCAN": [{"change": "D in place of H at H#1", "no_value": "It then mixes with other modes, or no longer counts as local."}, {"change": "¹⁸O in place of ¹⁶O at O#2", "wavenumber_cm⁻¹": 874, "shift_cm⁻¹": -2.8}], "by_method_cm⁻¹": {"r²SCAN": 877, "HSE06": 877, "PBEsol": 863, "RPBE": 865}, "methods'_range_as_%_of_their_mean": 1.6}, {"r²SCAN_wavenumber_cm⁻¹": 707, "degeneracy": 1, "lies": "1% above the host's phonon bands, but so near them that the longest longitudinal optical waves, which the cell lacks, may reach it", "motion": "H#1 moves across its bond to O#2: a bend, or wag.", "shares_of_its_kinetic_energy": {"H#1": 0.65, "O#2": 0.04, "O#4": 0.03, "Mg#3": 0.03}, "moves_for_a_longest_of_1": {"H#1": "-0.49 0.87 0.05", "O#2": "0.02 -0.06 0.00", "O#4": "-0.03 0.00 -0.05"}, "isotopes_in_r²SCAN": [{"change": "D in place of H at H#1", "no_value": "It then mixes with other modes, or no longer counts as local."}], "by_method_cm⁻¹": {"r²SCAN": 707, "HSE06": 701, "PBEsol": 728, "RPBE": 697}, "methods'_range_as_%_of_their_mean": 4.4}], "light_atoms_in_r²SCAN": [{"atom": "H#1", "neighbours_Å": {"O#2": 0.97}, "nearest_N_O_or_F_that_it_faces": "O#4, at 2.09 Å from it and 2.78 Å from O#2, with an angle of 127° at the H", "principal_axes": [{"axis": "-0.10 -0.01 -0.99", "force_constant_eV/Å²": 46.7, "own_wavenumber_cm⁻¹": 3548, "quartiles_cm⁻¹": [3640, 3640, 3640]}, {"axis": "-0.88 -0.47 0.10", "force_constant_eV/Å²": 2.61, "own_wavenumber_cm⁻¹": 839, "quartiles_cm⁻¹": [880, 880, 880]}, {"axis": "0.47 -0.88 -0.04", "force_constant_eV/Å²": 1.52, "own_wavenumber_cm⁻¹": 641, "quartiles_cm⁻¹": [630, 710, 710]}], "harmonic_zero_point_energy_saved_by_D_meV": 88}], "bonds_by_method_Å": {"H#1–O#2": {"r²SCAN": 0.97, "HSE06": 0.966, "PBEsol": 0.991, "RPBE": 0.978}, "H#1···O#4": {"r²SCAN": 2.087, "HSE06": 2.093, "PBEsol": 1.935, "RPBE": 2.066}}, "host_crystal": {"primitive_cell_Å": ["6.6346 0.0248 0.0275", "-1.6479 2.8543 0.0000", "1.6985 0.9806 8.6074"], "supercell_matrices": {"84 sites": [[1, 2, -1], [0, -2, -1], [-1, 2, 0]]}}, "run_times": ["r²SCAN relaxation, force constants and local modes, in VASP, in the small cell (85 atoms): 4,329 s on 16 vCPUs (AMD EPYC).", "HSE06 relaxation and displacements, in VASP, in the small cell (85 atoms): 3,318 s on 32 vCPUs (AMD EPYC).", "PBEsol relaxation and displacements, in VASP, in the small cell (85 atoms): 1,104 s on 16 vCPUs (AMD EPYC).", "RPBE relaxation and displacements, in VASP, in the small cell (85 atoms): 551 s on 16 vCPUs (AMD EPYC).", "r²SCAN single point at another spin, in VASP, in the small cell (85 atoms): 531 s on 16 vCPUs (AMD EPYC)."]}